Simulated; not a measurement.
{"formula": "Y12Al7P", "space_group": "I4/mcm", "property": "Bader charges", "method": {"name": "r²SCAN, with Bader's analysis of the density", "program": "our DFT code", "known_error": "In our tests on over 100 crystals, our DFT code's and VASP's mean charges of an element differed by 0.01 e in the median, and by about 0.3 e at most, in perchlorates, where our DFT code's match a calculation with all the electrons."}, "notes": ["Sites are numbered by element in the order of the structure's list, and are given only where an element's atoms differ by 0.05 e or more.", "A Bader charge is not an oxidation state: in a salt it's usually smaller, and in an alloy it also counts how the atoms share the space.", "Our own script averages the atoms' charges, and gives any maximum of the density on a bond between two like atoms of a non-metal or metalloid to those atoms.", "Electrons between the atoms, as in an electride, count as an atom's unless the density has a maximum there."], "caution": "The crystal's structure or ground state is in some doubt; see the notes after the results.", "structure": {"cell": {"a": 11.628, "c": 15.321}, "sites": [["Y", "8g", 0, 0.5, 0.1467], ["Y", "8h", 0.1714, 0.6714, 0], ["Y", "32m", 0.0642, 0.1984, 0.1379], ["Al", "4c", 0, 0, 0], ["Al", "8h", 0.3793, 0.8793, 0], ["Al", "16l", 0.1785, 0.6785, 0.2033], ["P", "4a", 0, 0, 0.25]], "relaxed_in": "r²SCAN", "starting_structure": "a guess, made by putting other elements into another crystal's structure, and relaxing or resizing it with learned potentials"}, "values": {"mean_charges_e": {"Y": 1.4, "Al": -2.1, "P": -2.05}, "charges_of_unlike_sites_e": {"Y1": 1.27, "Y2": 1.44, "Y3": 1.42, "Al1": -2.21, "Al2": -2.39, "Al3": -1.93}, "mean_basin_volumes_Å3": {"Y": 19.0, "Al": 37.1, "P": 30.0}}, "ground_state": {"method": "r²SCAN", "program": "our DFT code", "energy_above_hull_meV_per_atom": 3, "magnetic_order": "ferromagnetic", "kind_of_order_is_decided_in_this_method": false}, "notes_on_the_results": {"notes": ["The remaining notes are on the crystal's structure and ground state.", "The magnetic order is undecided, since the lowest states are too close to rank with confidence. DFT often gives a metal weak moments that the real one lacks, so this one's may not be real."]}, "run_times": {"this_property": ["Our DFT code, r²SCAN single point with Bader charges (40 atoms, 5×5×5 k-mesh, spin-polarised): 2.6 min on 16 vCPUs (AMD EPYC)."]}}